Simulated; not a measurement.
{"subject": "Segregation of Y to the Σ11 (113)[1-10] symmetric tilt boundary of Cu (fcc)", "series": ["Guests at the Σ11 (113)[1-10] symmetric tilt boundary of Cu (fcc), in which the guest changes", "Y at the grain boundaries of Cu (fcc), in which the boundary changes", "Y at the Σ11 (113)[1-10] symmetric tilt boundary of fcc metals, in which the host changes"], "method": "Plane-wave PAW r²SCAN, at a cutoff of 450 eV, with no spin–orbit coupling, zero-point energy or entropy. The periodic cell has 176 sites and one guest for every 0.85 nm² of the boundary, 9.8 Å from its images. Its size is fixed, and its second boundary, whose atoms are held, is 12.0 Å away. The learned potential PET-MAD proposed forms at the boundary from 19 starts. r²SCAN relaxed 4 of those forms, mostly the likeliest to be lowest. The perfect crystal, in a cell of 108 sites, was searched likewise. The starts had the guest both on sites and in holes, and an atom that it replaces goes to the perfect crystal. A guest beside a vacancy wasn't tried, and a large one may lie lower there. Relaxations ran to 0.015 eV/Å, looser than the program's default, on 4 k-points with a Gaussian smearing of 0.25 eV. Each energy is a single point on 30 k-points, at a smearing of 0.15 eV, with a search for lower electronic states, extrapolated to no smearing. In those the program solves a few k-points and interpolates to the rest, which isn't its default, and the search's trials take a coarser mesh. The other cells' meshes are about as dense. The other methods are such single points on r²SCAN's lowest structures, scaled to their own volume of Cu: PBEsol (360 eV, lengths × 0.9964) and RPBE (360 eV, lengths × 1.0269). Neighbours are an element's atoms up to 1.25 times as far as its nearest. A segregation energy is a form's energy less that of the guest's lowest form in the perfect crystal, so a negative one means that the boundary binds it. Whether the guest would dissolve or precipitate isn't tested.", "known_errors": "In our tests on 14 cases in metals, twice the area moved the lowest segregation energy by 0.04 eV on average (6% of the mean size, and at most 0.20 eV), and the change in the work of separation by 0.05 eV on average (5% of the mean size, and at most 0.39 eV). Harder searches on other potentials found a form over 0.05 eV lower, in the bulk or at the boundary, in none of 40 random cases, and on the faces in 1 of 40.", "lab_check": "This sort missed its lab check, of segregation energies in metals. Differences between guests' enthalpies in one metal were off by 0.43 eV, or 139% of their measured size. The median of three of our higher-energy boundaries stood for a polycrystal. Ours is the lowest site's energy at 0 K, while a measurement is made hot, and averages over many sites.", "clean_boundary": {"method": "r²SCAN", "crystal": "fcc", "sigma": 11, "disorientation_deg": 50.48, "energy_J_m2": 0.348, "excess_volume_A": 0.14, "work_of_separation_J_m2": 3.36, "roomiest_hole_radius_A": 1.92, "roomiest_hole_radius_in_the_bulk_A": 1.79, "repeat_in_coincidence_cells": 1, "found_by": "A search of 2,376 trials on interatomic potentials, ranked by the learned PET-MAD, varied the grains' slide, the boundary's number of atoms and its repeat, at the crystal's composition. r²SCAN relaxed the lowest candidates, and this is the lowest of those that ended soundly, or the simplest that ties with it."}, "in_the_perfect_crystal": [{"form": "in place of Cu", "r²SCAN": {"site_without_the_guest": {"neighbours": "12 Cu at a mean 2.53 Å", "Voronoi_volume_A3": 11.4}, "guest_to_neighbours_A": {"Cu": [2.68, 2.68, 2.68, 2.68, 2.68, 2.68, 2.68, 2.68, 2.68, 2.68, 2.68, 2.68]}, "guest_Voronoi_volume_A3": 13.6, "largest_move_of_the_host_A": 0.15, "guest_Bader_charge_e": 1.51}}], "at_the_boundary": [{"form": "in place of Cu, on the plane (the roomiest site)", "such_places_per_nm2": 9.43, "r²SCAN": {"site_without_the_guest": {"neighbours": "12 Cu at a mean 2.57 Å", "Voronoi_volume_A3": 12.1}, "guest_to_neighbours_A": {"Cu": [2.66, 2.66, 2.67, 2.68, 2.71, 2.71, 2.71, 2.71, 2.81, 2.81, 2.81, 2.81]}, "guest_Voronoi_volume_A3": 14.5, "largest_move_of_the_host_A": 0.22, "guest_Bader_charge_e": 1.56, "segregation_energy_eV": -0.63}}, {"form": "in place of Cu, 1.2 Å from the plane", "such_places_per_nm2": 18.87, "r²SCAN": {"site_without_the_guest": {"neighbours": "11 Cu at a mean 2.52 Å", "Voronoi_volume_A3": 11.8}, "guest_to_neighbours_A": {"Cu": [2.53, 2.69, 2.7, 2.7, 2.71, 2.71, 2.75, 2.76, 2.76, 2.79, 2.79]}, "guest_Voronoi_volume_A3": 14.6, "largest_move_of_the_host_A": 0.37, "guest_Bader_charge_e": 1.57, "segregation_energy_eV": -0.54}}, {"form": "in place of Cu, 2.2 Å from the plane", "such_places_per_nm2": 18.87, "r²SCAN": {"site_without_the_guest": {"neighbours": "12 Cu at a mean 2.53 Å", "Voronoi_volume_A3": 11.5}, "guest_to_neighbours_A": {"Cu": [2.66, 2.66, 2.66, 2.69, 2.69, 2.7, 2.7, 2.71, 2.71, 2.72, 2.73, 2.73]}, "guest_Voronoi_volume_A3": 13.9, "largest_move_of_the_host_A": 0.22, "guest_Bader_charge_e": 1.52, "segregation_energy_eV": -0.16}}, {"form": "in place of Cu, 3.3 Å from the plane (the tightest site)", "such_places_per_nm2": 18.87, "r²SCAN": {"site_without_the_guest": {"neighbours": "12 Cu at a mean 2.52 Å", "Voronoi_volume_A3": 11.4}, "guest_to_neighbours_A": {"Cu": [2.66, 2.66, 2.67, 2.68, 2.69, 2.69, 2.69, 2.7, 2.7, 2.7, 2.7, 2.71]}, "guest_Voronoi_volume_A3": 13.7, "largest_move_of_the_host_A": 0.24, "guest_Bader_charge_e": 1.52, "segregation_energy_eV": 0.0}}], "lowest_form": {"segregation_energy_eV": {"r²SCAN": -0.63, "PBEsol": -0.63, "RPBE": -0.54}, "agreement": "The methods agree on the sign. In r²SCAN, PBEsol and RPBE the boundary binds the guest. They span 0.09 eV, or 14% of the largest."}, "cohesion": {"method": "The cell is parted at the weakest cut that was found for the clean boundary (others may be as weak) by 13 Å of vacuum, with a dipole correction, and relaxed. The change in the work of separation is the guest's energy on the faces less that in its lowest form at the boundary (Rice and Wang's measure), so a positive one strengthens it and a negative one embrittles it. This is ideal brittle parting, with no plasticity, and it matters only as far as the guest gathers there. r²SCAN relaxed 3 of the potential's forms on the faces.", "lab_check": "This sort passed its lab check, of the sign of a guest's effect on cohesion in metals. Most of those measurements are loose, and the size of the change is unchecked.", "with_the_guest_in_its_lowest_form_on_or_just_under_either_face": {"form": "in place of Cu, 0.6 Å beyond the outermost plane of a face", "r²SCAN": {"site_without_the_guest": {"neighbours": "7 Cu at a mean 2.48 Å"}, "guest_off_that_site_A": 0.67, "guest_to_neighbours_A": {"Cu": [2.68, 2.75, 2.75, 2.92, 2.92, 2.94, 2.94]}, "largest_move_of_the_host_A": 0.17, "guest_Bader_charge_e": 1.63, "change_in_work_function_eV": -0.83, "segregation_energy_eV": -1.95}, "change_in_work_of_separation_eV_per_guest": {"r²SCAN": -1.32, "PBEsol": -1.26, "RPBE": -0.75}, "at_this_coverage": {"r²SCAN": {"J_m2": -0.25, "percent_of_the_clean_work": -7.4}}, "agreement": "The methods agree on the sign. In r²SCAN, PBEsol and RPBE it lowers the work of separation of the boundary. They span 0.57 eV, or 43% of the largest."}, "with_the_guest_left_where_that_cut_finds_it": "the same form"}, "structure": {"about": "The lowest form at the boundary, relaxed in r²SCAN, in Å, from the guest outwards. The boundary is normal to z.", "cell": [[5.057, -8.386, 0.0], [5.057, 8.386, 0.0], [0.0, 0.0, 24.006]], "atoms": "Y 0.00 0.00 0.00; Cu 0.01 -2.32 1.29; Cu 0.00 -2.32 -1.29; Cu -2.67 0.21 0.00; Cu 2.67 0.21 0.00; Cu 1.32 -0.21 -2.36; Cu -1.32 -0.21 2.36; Cu 1.32 -0.21 2.36; Cu -1.33 -0.21 -2.36; Cu 1.33 2.15 1.22; Cu 1.32 2.15 -1.23; Cu -1.32 2.15 1.22; Cu -1.33 2.15 -1.22; Cu -2.49 -2.07 1.20; Cu 2.49 -2.08 -1.20; Cu -2.50 -2.08 -1.20; Cu 2.50 -2.08 1.20; Cu 0.00 1.71 3.31; Cu -0.01 1.71 -3.31; Cu -1.27 -4.07 0.00; Cu 1.28 -4.07 0.00; Cu -1.27 -2.49 3.39; Cu 1.26 -2.49 -3.40; Cu -1.27 -2.49 -3.39; Cu 1.27 -2.49 3.40; Cu 3.80 -0.20 -2.24; Cu -3.81 -0.19 2.24; Cu 3.81 -0.19 2.24; Cu -3.81 -0.19 -2.24; Cu 0.00 -0.57 4.44; Cu -0.01 -0.57 -4.44; Cu 2.54 1.72 -3.36; Cu 2.55 1.72 3.36; Cu -2.55 1.72 3.36; Cu -2.55 1.72 -3.36; Cu -1.27 4.39 0.00; Cu 1.27 4.39 0.00; Cu 0.00 4.02 2.21; Cu 0.00 4.02 -2.21; Cu 0.00 -4.48 2.29; Cu 0.00 -4.48 -2.29; Cu 2.55 -0.58 -4.46; Cu 2.56 -0.58 4.46; Cu -2.56 -0.58 4.45; Cu -2.57 -0.58 -4.45; Cu 2.55 4.04 -2.23; Cu 2.56 4.04 2.23; Cu -2.56 4.04 2.23; Cu -2.56 4.04 -2.23; Cu 1.25 1.33 -5.48; Cu 1.26 1.33 5.48; Cu -1.27 1.33 5.48; Cu -1.28 1.33 -5.49; Cu 1.25 3.62 -4.38; Cu 1.26 3.62 4.38; Cu -1.26 3.62 4.38; Cu -1.27 3.62 -4.38; Cu -0.01 -2.88 5.52; Cu -0.01 -2.88 -5.52; Cu -0.01 6.28 -1.20; Cu 0.01 6.28 1.20; Cu 1.24 -6.30 -1.21; Cu 1.25 -6.30 1.21; Cu -1.24 -6.30 1.21; Cu -1.25 -6.31 -1.21; Cu 1.26 -4.77 4.42; Cu 1.26 -4.77 -4.42; Cu -1.27 -4.77 4.42; Cu -1.28 -4.77 -4.42; Cu 2.53 -2.87 -5.51; Cu 2.53 -2.87 5.51; Cu -2.55 -2.87 -5.51; Cu -2.54 -2.87 5.51; Cu 1.26 -0.97 6.56; Cu 1.25 -0.97 -6.56; Cu -1.28 -0.97 6.56; Cu -1.28 -0.97 -6.56; Cu 3.78 1.32 -5.51; Cu 3.79 1.32 5.51; Cu -3.80 1.32 5.51; Cu -3.81 1.32 -5.51; Cu 1.26 5.91 -3.34; Cu 1.26 5.91 3.34; Cu -1.27 5.91 3.34; Cu -1.27 5.91 -3.34; Cu -0.01 3.23 6.54; Cu -0.01 3.23 -6.54; Cu 0.00 -6.71 3.38; Cu -0.01 -6.71 -3.38; Cu 3.79 -0.97 -6.58; Cu 3.79 -0.97 6.57; Cu -3.81 -0.97 6.57; Cu -3.82 -0.97 -6.57; Cu -0.01 0.93 7.64; Cu -0.02 0.93 -7.64; Cu 2.51 3.23 6.55; Cu 2.51 3.23 -6.55; Cu -2.53 3.23 6.55; Cu -2.54 3.23 -6.55; Cu -0.01 5.51 5.49; Cu -0.01 5.51 -5.49; Cu 2.51 0.93 -7.65; Cu 2.51 0.93 7.65; Cu -2.54 0.93 7.65; Cu -2.54 0.93 -7.65; Cu 0.00 -8.24 0.00; Cu -0.01 -5.16 6.56; Cu -0.01 -5.16 -6.56; Cu 1.25 -3.26 7.65; Cu 1.25 -3.26 -7.66; Cu -1.28 -3.26 -7.65; Cu -1.28 -3.26 7.65; Cu -0.02 -1.35 8.69; Cu -0.02 -1.35 -8.69; Cu -0.01 7.80 -4.41; Cu 0.00 7.80 4.41; Cu 2.51 -1.36 8.69; Cu 2.51 -1.35 -8.69; Cu -2.55 -1.36 8.69; Cu -2.55 -1.36 -8.69; Cu 1.24 2.84 8.68; Cu 1.24 2.84 -8.69; Cu -1.28 2.84 8.69; Cu -1.28 2.84 -8.69; Cu 1.25 5.12 -7.65; Cu 1.25 5.12 7.65; Cu -1.28 5.12 7.65; Cu -1.28 5.12 -7.65; Cu 1.24 0.55 9.81; Cu 1.24 0.55 -9.81; Cu -1.28 0.55 9.81; Cu -1.28 0.55 -9.81; Cu 1.25 -5.55 8.69; Cu 1.25 -5.55 -8.69; Cu -1.28 -5.55 8.69; Cu -1.29 -5.55 -8.69; Cu -0.02 -3.65 9.81; Cu -0.02 -3.65 -9.81; Cu 3.77 0.54 9.81; Cu 3.77 0.55 -9.81; Cu -3.81 0.54 9.81; Cu -3.81 0.55 -9.81; Cu -0.02 -7.45 -7.66; Cu -0.01 -7.45 7.66; Cu 2.51 -3.65 9.81; Cu 2.51 -3.65 -9.81; Cu -2.55 -3.65 9.81; Cu -2.55 -3.65 -9.81; Cu -0.02 4.74 -9.81; Cu -0.02 4.74 9.81; Cu 1.24 -1.73 10.81; Cu 1.24 -1.73 -10.81; Cu -1.29 -1.73 10.81; Cu -1.29 -1.73 -10.81; Cu -0.02 2.46 10.81; Cu -0.02 2.46 -10.81; Cu -0.02 7.03 8.70; Cu -0.02 7.03 -8.70; Cu 2.51 2.46 10.81; Cu 2.51 2.46 -10.81; Cu -2.55 2.46 10.81; Cu -2.55 2.46 -10.81; Cu 3.77 -1.73 10.81; Cu 3.77 -1.73 -10.81; Cu -3.82 -1.73 10.81; Cu -3.82 -1.73 -10.81; Cu -0.02 0.19 12.00; Cu 2.51 0.19 12.00; Cu -2.55 0.19 12.00; Cu -0.02 -5.93 10.81; Cu -0.02 -5.93 -10.81; Cu 1.24 -4.01 12.00; Cu -1.29 -4.01 12.00; Cu 1.24 4.38 12.00; Cu -1.29 4.38 12.00; Cu -0.02 -8.20 12.00"}, "run_times": ["relaxations with the learned potential PET-MAD, which propose the guest's sites, 3 runs (108 to 176 atoms): 93 to 366 s each on 16 vCPUs (AMD EPYC, Intel Xeon).", "r²SCAN relaxation, 5 runs (108 to 176 atoms): 94 to 194 s each on 8 vCPUs (AMD EPYC).", "r²SCAN single point, with a search for lower electronic states, in the DFT code, 7 runs (108 to 176 atoms): 354 to 1,172 s each on 16 vCPUs (AMD EPYC, Intel Xeon).", "PBEsol stresses of the perfect crystal, for its lattice, in the DFT code (1 atoms): 4 s on 16 vCPUs (AMD EPYC).", "PBEsol single point, with a search for lower electronic states, in the DFT code, 2 runs (108 atoms): 319 to 397 s each on 8 vCPUs (AMD EPYC, Intel Xeon).", "RPBE stresses of the perfect crystal, for its lattice, in the DFT code (1 atoms): 5 s on 16 vCPUs (AMD EPYC).", "RPBE single point, with a search for lower electronic states, in the DFT code, 2 runs (108 atoms): 466 to 495 s each on 8 vCPUs (AMD EPYC, Intel Xeon).", "r²SCAN relaxation, 6 runs (176 atoms): 125 to 265 s each on 16 vCPUs (AMD EPYC, AMD EPYC 9755, Intel Xeon).", "PBEsol single point, with a search for lower electronic states, in the DFT code, 2 runs (176 atoms): 509 to 531 s each on 16 vCPUs (AMD EPYC).", "RPBE single point, with a search for lower electronic states, in the DFT code, 2 runs (176 atoms): 399 to 483 s each on 16 vCPUs (AMD EPYC).", "r²SCAN relaxation, 6 runs (176 atoms): 13 to 27 s each on one H100.", "r²SCAN single point, with a search for lower electronic states, in the DFT code, 2 runs (176 atoms): 82 to 83 s each on one H100.", "PBEsol single point, with a search for lower electronic states, in the DFT code (176 atoms): 37 s on one H100.", "PBEsol single point, with a search for lower electronic states, in the DFT code (176 atoms): 33 s on one H200.", "RPBE single point, with a search for lower electronic states, in the DFT code (176 atoms): 36 s on one H100.", "RPBE single point, with a search for lower electronic states, in the DFT code (176 atoms): 33 s on one H200."]}